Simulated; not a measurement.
{"formula": "PbB2S4", "space_group": "P2_1/c", "property": "Bader charges", "method": {"name": "r²SCAN, with Bader's analysis of the density", "program": "our DFT code", "known_error": "In our tests on over 100 crystals, our DFT code's and VASP's mean charges of an element differed by 0.01 e in the median, and by about 0.3 e at most, in perchlorates, where our DFT code's match a calculation with all the electrons."}, "notes": ["A Bader charge is not an oxidation state: in a salt it's usually smaller, and in an alloy it also counts how the atoms share the space.", "Our own script averages the atoms' charges, and gives any maximum of the density on a bond between two like atoms of a non-metal or metalloid to those atoms.", "The values leave out spin–orbit coupling.", "The remaining notes are on the crystal's structure and ground state.", "The gap in r²SCAN is typically 20 to 30% too narrow, by our tests.", "With spin–orbit coupling a gap in r²SCAN is usually too narrow, so it needn't be nearer the real one than the gap without."], "caution": "The crystal's structure or ground state is in some doubt; see the notes after the results.", "values": {"mean_charges_e": {"Pb": 1.16, "B": 1.64, "S": -1.11}, "mean_basin_volumes_Å3": {"Pb": 25.2, "B": 3.6, "S": 25.3}}, "structure": {"cell": {"a": 6.543, "b": 14.305, "c": 6.1, "beta": 110.53}, "sites": [["Pb", "4e", 0.2063, 0.1073, 0.2733], ["B", "4e", 0.2751, 0.7284, 0.8229], ["B", "4e", 0.469, 0.5817, 0.5761], ["S", "4e", 0.0919, 0.7385, 0.009], ["S", "4e", 0.2696, 0.0057, 0.8587], ["S", "4e", 0.379, 0.6008, 0.8398], ["S", "4e", 0.4674, 0.1954, 0.0476]], "relaxed_in": "r²SCAN", "starting_structure": "a guess, made by putting other elements into another crystal's structure, and relaxing or resizing it with learned potentials"}, "ground_state": {"method": "r²SCAN", "program": "our DFT code", "energy_above_hull_meV_per_atom": 0, "magnetic_order": "none"}, "notes_on_the_results": {"notes": ["The remaining notes are on the crystal's structure and ground state.", "Learned potentials relaxed some other structures of this formula and put them higher, and DFT didn't calculate them, so one may still be lower."]}, "run_times": {"this_property": ["Our DFT code, r²SCAN single point with Bader charges (28 atoms, 80 k-points): 33 s on 16 vCPUs (Intel Xeon)."]}}